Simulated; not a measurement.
{"formula": "Ag2ScO4", "space_group": "C2/c", "property": "magnetic ground state among collinear orders", "method": {"name": "r²SCAN", "program": "dft", "known_error": "On insulators without a U in our tests, it told rightly whether a magnet has a net moment or is an antiferromagnet in 124 of 135, missed measured ordered moments by 0.4 μB on average, and gave an order to 9 of 22 that really have none. Its competing phases and elements may have used any of our builds. Put on one zero, their energies agreed within 0.13 meV per atom in nine of ten, but about one magnetic run in fifty ended in another state."}, "notes": ["The moments are spins alone, and a site's is that within a sphere whose radius is about 0.4 of its atom's shortest bond.", "A label such as Ag1 counts that element's sites, in the structure's order."], "caution": "Some of these results are doubtful; see the notes after them.", "structure": {"cell": {"a": 7.904, "b": 9.799, "c": 5.687, "beta": 132.78}, "sites": [["Ag", "4a", 0, 0, 0], ["Ag", "4c", 0.25, 0.25, 0], ["Sc", "4e", 0, 0.3729, 0.25], ["O", "8f", 0.1694, 0.4296, 0.079], ["O", "8f", 0.1783, 0.1846, 0.2573]], "relaxed_in": "r²SCAN", "starting_structure": "a guess, made by putting other elements into another crystal's structure, and relaxing or resizing it with learned potentials"}, "values": {"magnetic_order": "antiferromagnetic", "kind_of_order_is_decided_in_this_method": true, "net_moment_μB_per_formula_unit": 0.0, "site_moments_μB": {"Ag1": [0.36, -0.36], "O1": [0.13, -0.13], "O2": [0.13, -0.13]}, "list_of_orders": [{"order": "the ground state's order (spins opposed in all of the Ag1–Ag1 pairs at 2.85 Å, none at 5.70 Å and none at 5.80 Å)", "energy_meV_per_magnetic_atom": -26}, {"order": "spins opposed in half of the Ag1–Ag1 pairs at 2.85 Å, 1/3 at 5.70 Å and none at 5.80 Å", "energy_meV_per_magnetic_atom": -15.7}, {"order": "spins opposed in half of the Ag1–Ag1 pairs at 2.85 Å, 2/3 at 5.70 Å and none at 5.80 Å", "energy_meV_per_magnetic_atom": -14.8}, {"order": "spins opposed in all of the Ag1–Ag1 pairs at 2.85 Å, 2/3 at 5.70 Å and none at 5.80 Å", "energy_meV_per_magnetic_atom": -14.3}, {"order": "parallel spins", "energy_meV_per_magnetic_atom": 0}]}, "ground_state": {"method": "r²SCAN", "program": "dft", "energy_above_hull_meV_per_atom": 98}, "notes_on_the_results": {"notes": ["By their coarse meshes of k-points, the list's energies can be several meV off.", "Spins are opposed in all of the Ag1–Ag1 pairs at 2.84 Å. The spins form alternating (1 0 −1) layers, 2.8 Å apart.", "This is the lowest state found from ten collinear starts. The list's distances and energies, per magnetic atom, are from rougher runs with fewer k-points, on the structure relaxed from parallel spins. With the two compared states relaxed and with the full k-points, this state lies 26 meV per magnetic atom below parallel spins. The list leaves out further states, from −9.5 up. In the list, the state at 0 is a metal. The atoms that count as magnetic here are half of the Ag.", "Without a U, the gap in r²SCAN of a compound with moments on an open d shell can be several times too narrow."]}}